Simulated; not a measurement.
{"reaction": "SiCl3(CH2CH2CH3) + SiH3OH → SiCl2(OSiH3)(CH2CH2CH3) + HCl", "site": "SiH3OH stands for a lone silanol, in its smallest model. The surface is silica.", "what": "Exchange. It breaks Si–Cl and H–O, and makes Si–O and H–Cl.", "about": "In area-selective deposition, unwanted growth often starts at a few sites or flaws of the surface that should stay bare. This is one first reaction at such a site, of a precursor, a fragment of one, an inhibitor, a co-reactant or a by-product. The second reactant is a small molecule that stands for one site of a surface, and its other groups only cap the bonds that would go on into the solid. It's free in the gas, so it lacks the solid's stiffness, crowding and neighbouring sites, and a cap that bends round and binds can set a value or a trend. Each molecule is taken as a monomer, though some dimerise, as many of Al's do. The entropies and rates are those of two free molecules, so they don't give a chance of sticking to a surface. The reaction was listed by rule, so the same pair may react faster in another way, and its molecules may never have been made. A complex may be held by a cap, and needn't be the lowest. Formulas show which atoms were joined at the start, and no multiple bonds.", "method": {"program": "PySCF 2.15.1, in Gaussian basis sets with density fitting. Elements beyond Kr have scalar-relativistic core potentials, and lighter ones no relativity.", "search": "The learned potential OrbMol-v2 searched each molecule's shapes, conformers and spins. It sought the path from random guesses with the bonds half made, and by drawing the free molecules together, and followed each saddle down on both sides. Isomers of one complex are taken to interconvert freely.", "structures": "The lowest few forms of each molecule and the lowest path's saddles were relaxed in ωB97X-D3(BJ), in def2-TZVP with def2-SVP on C and H. So were that path's intermediates, and the reactants' complex and the deepest one where the potential binds them by over 34 kJ/mol, in one whole spin. That functional also gave the harmonic vibrations (by finite differences), the dipoles, the Mayer bond orders and the Hirshfeld charges, whose free atoms are spherical, spin-restricted Hartree–Fock ones.", "energies": "Single points on those structures in def2-TZVPD, with no counterpoise correction. ωB97M-V is the main method, and each molecule has the spin that is lowest in it. Open shells are unrestricted, and so is a singlet saddle, pair's complex or molecule with a partly filled d shell, where ωB97X-D3(BJ) finds that lower. Those states were tested for stability only in that functional, from which the others start. The d⁰ molecules of Cr, Ru and Os were tested too, unless a doubt says otherwise, but are taken as open shells only where all four functionals prefer that by 8 kJ/mol or more, since exact exchange favours it. Other singlet molecules are restricted and untested. r²SCAN has no exact exchange, and usually puts barriers too low. Spin–orbit coupling is left out, but for the levels of free O, OH and halogen atoms, which are from separate first-order PBE0 runs in our DFT code.", "CCSD(T)": "On restricted Hartree–Fock orbitals with a frozen core, in def2-TZVPP, plus MP2's change on going to def2-QZVPP. It isn't extrapolated to a complete basis. Transition metals' outer s and p shells, and the d shells of Ga to Br and In to I, are correlated in these valence bases with no counterpoise correction, which overbinds their saddles and complexes (by up to 26 kJ/mol, or 39%, in a few tests in MP2).", "thermal_terms": "Ideal gases at 1 bar, of rigid rotors with unscaled harmonic vibrations, each in one conformer. The entropy of modes under about 100 cm⁻¹ is damped by Grimme's formula. All the methods share these terms.", "rates": "Transition-state theory from the free reactants over each saddle, with Eckart's tunnelling. That is in series with their meeting, as hard spheres 5 Å across, and with the products' parting, by detailed balance with such a meeting (or for a single product, with its falling apart at kT/h). They're forward rates, in the limit of high pressure, with any complex in a steady state. An error of 10 kJ/mol changes one eightfold at 300 °C. The shared entropies' error can be tenfold too, and isn't in the spread."}, "known_errors": ["Against measurements on small molecules, ωB97M-V missed three of our five marks. Its reaction enthalpies are off by 7 kJ/mol on average (8%) in 27 cases with no transition metal, which passed, and by 20 (24%) in 14 with one, which missed. Its 16 rates of abstraction are off threefold on average, which passed. Its 12 other rates are off twentyfold, and their changes between like cases by 106%, which missed. The worst are its only two of transition metals: Ti(NMe2)4 with NH3 is ten million times too slow, for no known reason, and Fe(CO)4 with H2, which changes spin, 20,000 times too fast. Its 20 activation energies are off by 7 kJ/mol (42%), which missed. In that order CCSD(T), which lacks that Ti case, is off by 6%, 16%, elevenfold, eightfold and 21%. Four more cases have no calculated rate. Nearly all the rates are of silanes and germanes, and none is of Mo, W, Ru, Rh or Ir, nor of an exchange between centres, a silylation, an addition to an oxo or a transfer of O.", "In 47 random cases with a rate, most of them small, a separate search from other random starts gave one over ten times higher in 1 (2%), by 300,000 times, and over ten times lower in 2.", "DFT refines only the potential's lowest saddle for a stage, unless that fails. ", "No site's model was checked against a measurement on a surface. So a small difference between two sites may be chance."], "molecules": {"SiCl3(CH2CH2CH3)": {"spin": "singlet", "reacting_bonds": ["Si–Cl 2.04 Å, order 1.20"], "charges_e": ["Si +0.36"], "dipole_D": 2.25, "symmetry_number": 1}, "SiH3OH": {"spin": "singlet", "reacting_bonds": ["H–O 0.96 Å, order 0.94"], "dipole_D": 1.35, "symmetry_number": 1}, "SiCl2(OSiH3)(CH2CH2CH3)": {"spin": "singlet", "reacting_bonds": ["Si–O 1.62 Å, order 1.22"], "charges_e": ["Si +0.43"], "dipole_D": 1.61, "symmetry_number": 1}, "HCl": {"spin": "singlet", "reacting_bonds": ["H–Cl 1.28 Å, order 0.99"], "dipole_D": 1.26, "symmetry_number": 1}}, "reaction_enthalpy_at_298_K_kJ_mol": {"ωB97M-V": -35.4, "PW6B95-D3(BJ)": -33.9, "PBE0-D3(BJ)": -29.6, "r²SCAN-D4": -33.9, "CCSD(T)": -38.5, "range": "8.9 kJ/mol, 26% of their mean size", "signs": "agree"}, "of_which_zero_point_kJ_mol": -7.3, "reaction_entropy_at_298_K_J_mol_K": -17.8, "ωB97M-V_reaction_free_energy_at_1_bar_kJ_mol": {"100 °C": -28.0, "200 °C": -25.0, "300 °C": -22.0, "400 °C": -18.9}, "paths": [{"whole_spin": "singlet", "tries": 208, "path": "The lowest found. A lower one may exist.", "stages": [{"saddle_between": "the reactants' complex and the products' complex, by descents on the potential, whose saddle is like this one", "imaginary_mode_cm-1": "203i", "enthalpy_over_the_free_reactants_at_298_K_kJ_mol": {"ωB97M-V": 58.0, "PW6B95-D3(BJ)": 57.1, "PBE0-D3(BJ)": 55.1, "r²SCAN-D4": 55.5, "CCSD(T)": 65.8, "range": "10.7 kJ/mol, 18% of their mean size", "signs": "agree"}, "of_which_zero_point_kJ_mol": 2.8, "entropy_at_298_K_J_mol_K": -185.6, "parting": ["Si–Cl 2.54 Å, order 0.53", "H–O 1.05 Å, order 0.64"], "forming": ["Si–O 1.76 Å, order 0.85", "H–Cl 1.76 Å, order 0.34"], "charge_on_the_first_reactants_atoms_e": -0.18, "structure_Å": "C 0.00 0.00 0.00; H 0.99 -0.07 0.47; H -0.17 -0.94 -0.56; H 0.03 0.82 -0.73; C -1.10 0.23 1.04; H -1.09 -0.59 1.77; H -0.88 1.16 1.60; C -2.49 0.34 0.41; H -2.73 -0.58 -0.15; H -2.54 1.19 -0.29; Si -3.81 0.54 1.69; Cl -3.26 3.02 1.74; Cl -4.06 -1.49 2.29; Cl -5.72 0.98 1.17; O -3.39 0.97 3.34; H -3.22 2.00 3.18; Si -3.39 0.12 4.83; H -3.03 1.20 5.78; H -4.74 -0.39 5.10; H -2.35 -0.91 4.79"}]}], "rates": {"°C": [100, 200, 300, 400], "log10_rate_constant_cm3_per_molecule_and_s": {"ωB97M-V": [-24.3, -22.4, -21.2, -20.3], "PW6B95-D3(BJ)": [-24.1, -22.3, -21.1, -20.2], "PBE0-D3(BJ)": [-23.9, -22.1, -20.9, -20.1], "r²SCAN-D4": [-23.9, -22.1, -20.9, -20.1], "CCSD(T)": [-25.4, -23.3, -21.9, -20.9], "range": [1.5, 1.2, 1.0, 0.8]}, "ωB97M-V_log10_chance_per_collision": [-14.8, -13.0, -11.8, -11.0], "ωB97M-V_limited_at_300_°C_by": "a saddle", "ωB97M-V_tunnelling_factor_at_the_highest_saddle": [1.0, 1.0, 1.0, 1.0]}, "doubts": ["Some of these results are doubtful; see the notes after them."], "notes_on_the_results": {"doubts": ["On the potential the singlet saddle's descent towards the reactants stops in a strained form, about 47 kJ/mol over them. The way between the two wasn't sought, so the barrier may be higher."]}, "run_times": ["search over shapes, conformers and spins, with the learned potential OrbMol-v2, 4 runs (2 to 18 atoms): 10 to 45 s each on 4 vCPUs (AMD EPYC, Intel Xeon).", "ωB97X-D3(BJ) relaxations and vibrations, and single points in four functionals, in PySCF, 2 runs (14 to 18 atoms): 528 to 1,219 s each on 8 vCPUs (AMD EPYC).", "ωB97X-D3(BJ) relaxations and vibrations, and single points in four functionals, in PySCF, 2 runs (2 to 6 atoms): 8 to 55 s each on 4 vCPUs (AMD EPYC).", "search for a reaction's path, with the learned potential OrbMol-v2, 2 runs (20 atoms): 445 to 804 s each on 16 vCPUs (AMD EPYC).", "ωB97X-D3(BJ) saddle search and vibrations, and single points in four functionals, in PySCF (20 atoms): 1,358 s on 16 vCPUs (AMD EPYC).", "CCSD(T) in a triple-zeta basis, and MP2 in that and a quadruple-zeta one, in PySCF, 2 runs (18 to 20 atoms): 3,088 to 4,427 s each on 32 vCPUs (AMD EPYC, Intel Xeon).", "CCSD(T) in a triple-zeta basis, and MP2 in that and a quadruple-zeta one, in PySCF (14 atoms): 1,480 s on 16 vCPUs (Intel Xeon).", "CCSD(T) in a triple-zeta basis, and MP2 in that and a quadruple-zeta one, in PySCF, 2 runs (2 to 6 atoms): 4 to 28 s each on 4 vCPUs (AMD EPYC)."]}